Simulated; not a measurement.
{"formula": "CaRh2", "space_group": "P6_3/mmc", "property": "Bader charges", "method": {"name": "r²SCAN, with Bader's analysis of the density", "program": "our DFT code", "known_error": "In our tests on over 100 crystals, our DFT code's and VASP's mean charges of an element differed by 0.01 e in the median, and by about 0.3 e at most, in perchlorates, where our DFT code's match a calculation with all the electrons."}, "notes": ["Sites are numbered by element in the order of the structure's list, and are given only where an element's atoms differ by 0.05 e or more.", "A Bader charge is not an oxidation state: in a salt it's usually smaller, and in an alloy it also counts how the atoms share the space.", "Our own script averages the atoms' charges, and gives any maximum of the density on a bond between two like atoms of a non-metal or metalloid to those atoms.", "Electrons between the atoms, as in an electride, count as an atom's unless the density has a maximum there."], "values": {"mean_charges_e": {"Ca": 1.33, "Rh": -0.67}, "charges_of_unlike_sites_e": {"Rh1": -0.59, "Rh2": -0.69}, "mean_basin_volumes_Å3": {"Ca": 12.6, "Rh": 20.0}}, "structure": {"cell": {"a": 5.286, "c": 8.705}, "sites": [["Ca", "4f", "1/3", "2/3", 0.0682], ["Rh", "2a", 0, 0, 0], ["Rh", "6h", 0.8306, 0.6612, 0.25]], "relaxed_in": "r²SCAN", "starting_structure": "a guess, made by putting other elements into another crystal's structure, and relaxing or resizing it with learned potentials"}, "ground_state": {"method": "r²SCAN", "program": "our DFT code", "energy_above_hull_meV_per_atom": 0, "magnetic_order": "none"}, "run_times": {"this_property": ["Our DFT code, r²SCAN single point with Bader charges (12 atoms, 600 k-points): 32 s on 4 vCPUs (Intel Xeon)."]}}